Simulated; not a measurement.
{"formula": "CsLa3CCl6", "space_group": "C2/m", "property": "effective masses", "method": {"name": "r²SCAN+rVV10 without spin–orbit coupling or phonons, as the bare bands' conductivity masses, averaged over each edge's carriers at 300 K", "program": "The DFT code and BoltzTraP2 26.3.1"}, "notes": ["A carrier's mass is the harmonic mean over directions.", "The distance to the next band is the least at one k-point, among the states within 0.1 eV of the edge.", "Values are capped at 50 mₑ. A heavier mass is only rough, and the interpolation's noise can make it far too light.", "Coordinates of k are in the reciprocal axes of the conventional cell."], "caution": "Some of these results are doubtful; see the notes after them.", "structure": {"cell": {"a": 8.663, "b": 17.023, "c": 8.808, "beta": 91.96}, "sites": [["Cs", "4g", 0, 0.1588, 0], ["La", "4h", 0, 0.3203, 0.5], ["La", "4i", 0.2236, 0, 0.5808], ["La", "4i", 0.4123, 0, 0.2236], ["C", "4h", 0, 0.4581, 0.5], ["Cl", "4i", 0.0888, 0, 0.277], ["Cl", "4i", 0.2837, 0, 0.9028], ["Cl", "8j", 0.1112, 0.3331, 0.8164], ["Cl", "8j", 0.184, 0.1677, 0.6054]], "relaxed_in": "r²SCAN+rVV10", "starting_structure": "a guess, made by putting other elements into another crystal's structure, and relaxing or resizing it with learned potentials"}, "values": {"electron_mass_mₑ": 0.49, "electron_masses_by_direction_mₑ": {"normal to the bc plane": 0.19, "along c": 1.3, "along b": "over 50"}, "electron_density_of_states_mass_mₑ": 1.8, "effective_density_of_conduction_states_at_300_K_per_cm3": 6.2e+19, "conduction_bottom_at": "zone-boundary point k = (0.5, 0.5, 0)", "distance_to_the_next_conduction_band_eV": 0.09, "hole_mass_mₑ": 0.34, "hole_masses_by_direction_mₑ": {"at 21° from a": 0.18, "at 21° from the normal to the ab plane": 0.3, "along b": "over 50"}, "hole_density_of_states_mass_mₑ": 1.1, "effective_density_of_valence_states_at_300_K_per_cm3": 2.8e+19, "valence_top_at": "zone-boundary point k = (0.5, 0.5, −0.5)", "distance_to_the_next_valence_band_eV": 1.48}, "ground_state": {"method": "r²SCAN+rVV10", "program": "dft", "energy_above_hull_meV_per_atom": 0, "magnetic_order": "none"}, "notes_on_the_results": {"notes": ["Electrons, whose edge lies at the zone-boundary point k = (0.5, 0.5, 0): 0.19 mₑ normal to the bc plane, 1.32 along c and over 450 along b, with a harmonic mean of 0.49. Their density-of-states mass, with all bands and valleys, is 1.82 mₑ. At the edge's own wavevector, the next band lies 0.19 eV higher. Among the states within 0.1 eV of the edge, that vertical distance falls to about 0.09 eV.", "Holes, whose edge lies at the zone-boundary point k = (0.5, 0.5, −0.5): 0.18 mₑ at 21° from a, 0.30 at 21° from the normal to the ab plane and 13000 along b, with a harmonic mean of 0.34. Their density-of-states mass, with all bands and valleys, is 1.06 mₑ. At the edge's own wavevector, the next band lies 1.61 eV lower. Among the states within 0.1 eV of the edge, that vertical distance falls to about 1.48 eV.", "The gap of these bands, 0.35 eV, is well under HSE06's with spin–orbit coupling, 0.69, so a light band's mass is probably too light.", "The interpolation failed our checks on a uniform k-mesh of 120 points, so these masses are from one of 240, with any finer points near the band edges.", "The remaining notes are on the crystal's structure and ground state.", "The crystal's relaxation began in space group P-1 with 22 atoms in the primitive cell, and ended within 0.03 Å of the higher symmetry of space group C2/m.", "In r²SCAN+rVV10, a gap as narrow as this crystal's is often half the real one, or less."], "on_the_method": {"known_error": "These bands' gap is far from HSE06's, which our tests don't cover, and a light band's mass can then be off by a factor of two or more."}}, "run_times": {"this_property": ["r²SCAN+rVV10 single point with band energies, 13 runs (22 atoms, 36 k-points): from 17 s (bands at 2 k-points) to 5.5 min (bands at 768 k-points) on 16 vCPUs (Intel Xeon), summing to 23 min.", "BoltzTraP2, band interpolation and Boltzmann transport (22 atoms, 4 bands, 548 irreducible k-points): 5 s on 4 vCPUs (AMD EPYC).", "BoltzTraP2, band interpolation and Boltzmann transport (22 atoms, 4 bands, 2,041 irreducible k-points): 2.0 min on 32 vCPUs (Intel Xeon).", "Together these used 7.2 vCPU-hours."]}}